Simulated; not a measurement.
{"property": "nucleation of a metal on a surface: a small cluster, flat against heaped", "metal": "Zn", "atoms": 6, "substrate": "bare Si(100), with buckled dimers (p(2×2))", "series": ["Zn clusters on bare Si(100), with buckled dimers (p(2×2)), by the number of atoms", "Clusters of 6 atoms on bare Si(100), with buckled dimers (p(2×2)), by the metal", "Clusters of 6 Zn atoms, by the substrate"], "slab": "The slab was cut from the bulk crystal, with 7 atomic layers and an H-capped back. The lowest 2 layers and their H are held. Its cell has 72 atoms. The p(2×2) buckling stands in for the real face's closely related c(4×2).", "method": "Plane-wave PAW DFT, with a dipole correction, a 2×2 k-mesh shifted off Γ and 0.03 eV of Gaussian smearing, from which the energies are extrapolated to none. r²SCAN+rVV10 (cutoff 510 eV) chose the structures. PBEsol (510 eV) and rev-vdW-DF2 (510 eV) relaxed those again wherever they give a value, with no wider search. All are on r²SCAN+rVV10's lattice. HSE06+D3(BJ) (510 eV) gives single points on r²SCAN+rVV10's structures. In the DFT code each final energy had a search for lower electronic states with collinear spins, which doesn't try every magnetic order. There is no spin–orbit, zero-point or thermal term, and no vibrations were calculated. The free atom is in each method's lowest state, which needn't be the real atom's.", "search": "The learned potentials PET-MAD-S v1.6.0 and PET-OMat-S v1.0.0 (with D3) and a third one relaxed 530 random, grown and altered starts, and any that split or came within 4.3 Å of its periodic image was dropped. r²SCAN+rVV10 at 450 eV on a 1×1 k-mesh shifted off Γ began to relax 21 of their low structures, and went on with 6, of which 3 had the full settings. A potential also chose some of the relaxations' steps, but every structure here ends on DFT's own forces (at most 0.06 eV/Å, or 0.08 in the other relaxed methods).", "definitions": "A cluster is heaped if an atom sits on top of others, or stands over 1.2 Å above one and clearly further from the slab, so an upright one counts. Any other is called flat, and can be tilted, puckered or even three-dimensional. Either may be a saddle. One under which a bond of the slab has parted counts apart, as reacted. Reactions, alloying and defects weren't searched for. But for their difference, the energies are of the lower of flat and heaped, and a positive binding is a gain.", "known_errors": "This method missed our own marks against measurements. In r²SCAN+rVV10, dimers' binding on metals had a median error of 47% (0.09 eV; always guessing the measured median gives 34%), too strong in 6 of 14, with the right sign in 10 of 11 changes over 0.1 eV. Lone atoms' binding, nearly all on metals, had a median error of 26% (0.53 eV; always guessing the measured median gives 15%), too strong in 21 of 26, with the right sign in 48 of 62 changes over 0.1 eV. Whether the flat cluster of six is the lower gave the observed wetting in 50 of 59 pairs, and wrongly said 'wets' in 9 and 'does not wet' in 0, while guessing that metals alone are wetted gets 50. No nitride, silica or passivated face was among these. A search of twice the effort from another seed, on 25 random pairs of this sort, ended over 0.1 eV lower for 8 of 129 structures and as much higher for 1 (by at most 1.2 eV, or 11% of that one's binding against free atoms). It found 6 forms that the first hadn't, and missed 3. With a denser mesh (and a metal one layer thicker) or a wider sheet, the binding per atom of 12 clusters of four against free atoms moved by at most 0.09 eV (2%). Heaped less flat moved by at most 0.11 eV (10% of its mean size), but for one case whose new search missed the lowest heap, by 2.0 eV.", "doubts": ["Some of these results are doubtful; see the notes after them."], "energies_eV": {"heaped less flat, for the whole cluster (positive if flat is lower)": {"r²SCAN+rVV10": 1.17, "PBEsol": 1.38, "rev-vdW-DF2": 1.15, "HSE06+D3(BJ)": 1.05}, "binding per atom, against lone adatoms": {"r²SCAN+rVV10": 0.28, "PBEsol": 0.27, "rev-vdW-DF2": 0.19, "HSE06+D3(BJ)": 0.3}, "binding of the last atom, against a lone adatom": {"r²SCAN+rVV10": 0.32, "PBEsol": 0.65, "rev-vdW-DF2": 0.52}, "energy per atom over the bulk metal": {"r²SCAN+rVV10": -0.1, "PBEsol": -0.08, "rev-vdW-DF2": -0.16}, "binding per atom, against free atoms": {"r²SCAN+rVV10": 1.79, "PBEsol": 1.66, "rev-vdW-DF2": 1.26, "HSE06+D3(BJ)": 1.61}, "binding against two clusters, of 4 and 2 atoms": {"r²SCAN+rVV10": 0.59, "PBEsol": 1.03, "rev-vdW-DF2": 0.92, "HSE06+D3(BJ)": 0.62}, "binding against two clusters, of 3 and 3 atoms": {"r²SCAN+rVV10": 0.94, "PBEsol": 1.24, "rev-vdW-DF2": 1.06}}, "agreement_on_the_sign": {"heaped less flat, for the whole cluster (positive if flat is lower)": "all 4 methods agree", "binding per atom, against lone adatoms": "all 4 methods agree"}, "structures_in_r²SCAN+rVV10": {"surface_cell_ang": [[10.87, 0.0], [0.0, 10.87]], "flat": {"shape": "planar", "raised_atoms": 0, "distances_between_neighbours_ang": [2.41, 2.5, 2.5, 2.51, 2.55, 2.55], "each_atom's_nearest_in_the_slab_ang": ["Si 2.36", "Si 2.48, Si 2.48, Si 2.71", "Si 2.58, Si 2.59, Si 2.72", "Si 2.59, Si 2.61, Si 2.78, Si 2.79", "Si 2.49, Si 2.50, Si 2.72", "Si 2.36"], "heights_over_the_clean_slab's_highest_atom_but_H_ang": [0.92, 0.98, 0.94, 1.27, 0.97, 0.92], "largest_move_of_a_slab_atom_but_H_ang": 0.76, "bader_charge_e": 0.92, "atoms'_Hirshfeld_moments_muB": [0.0, 0.0, 0.0, 0.0, 0.0, 0.0], "moment_of_the_cell_muB": 0.0, "highest_filled_and_lowest_empty_level_on_the_mesh_from_the_vacuum_eV": [-4.55, -3.81], "binding_within_the_cluster_lifted_off_and_frozen_eV": 0.86, "binding_of_that_frozen_cluster_to_the_slab_eV": 9.85, "distance_to_its_periodic_image_ang": 5.9, "atoms_from_its_middle_ang": ["Zn 1.88 -3.68 -0.08", "Zn -4.00 4.00 -0.02", "Zn -2.30 2.29 -0.05", "Zn -0.50 0.52 0.27", "Zn 1.25 -1.26 -0.03", "Zn 3.68 -1.88 -0.08"], "nearest_slab_atoms_ang": ["Si 5.50 -2.82 -1.24", "Si 2.82 -5.50 -1.24", "Si -3.70 6.24 -1.04", "Si -6.24 3.70 -1.04", "Si -0.83 -1.76 -1.32", "Si 1.76 0.83 -1.32", "Si -2.57 0.02 -1.24", "Si -0.02 2.57 -1.24", "Si -4.63 4.63 -2.58", "Si 0.90 -0.91 -2.70", "Si -1.74 1.73 -2.66", "Si 3.75 -3.75 -2.59"]}, "heaped": {"shape": "three-dimensional", "raised_atoms": 1, "distances_between_neighbours_ang": [2.53, 2.53, 2.54, 2.54, 2.58, 2.68, 2.68, 2.71, 2.72], "each_atom's_nearest_in_the_slab_ang": ["Si 2.51", "Si 2.37", "Si 2.45, Si 2.62, Si 2.72", "Si 2.37", "Si 3.33", "Si 2.45, Si 2.62, Si 2.72"], "heights_over_the_clean_slab's_highest_atom_but_H_ang": [1.18, 1.02, 1.0, 1.02, 2.88, 1.0], "largest_move_of_a_slab_atom_but_H_ang": 0.68, "bader_charge_e": 0.8, "atoms'_Hirshfeld_moments_muB": [0.0, 0.0, 0.0, 0.0, 0.0, 0.0], "moment_of_the_cell_muB": 0.0, "highest_filled_and_lowest_empty_level_on_the_mesh_from_the_vacuum_eV": [-4.64, -3.98], "binding_within_the_cluster_lifted_off_and_frozen_eV": 1.81, "binding_of_that_frozen_cluster_to_the_slab_eV": 7.73, "distance_to_its_periodic_image_ang": 6.2, "atoms_from_its_middle_ang": ["Zn 0.50 -0.50 -0.17", "Zn 2.70 0.76 -0.33", "Zn 0.60 2.17 -0.35", "Zn -0.76 -2.70 -0.33", "Zn -0.87 0.86 1.53", "Zn -2.17 -0.60 -0.35"], "nearest_slab_atoms_ang": ["Si 4.73 0.67 -1.54", "Si -0.67 -4.72 -1.54", "Si 0.96 4.31 -1.48", "Si -4.31 -0.96 -1.48", "Si 1.97 -1.96 -1.59", "Si -1.65 1.65 -1.60", "Si 0.06 2.65 -2.97", "Si -2.65 -0.06 -2.97", "Si 2.99 -0.26 -2.93", "Si 0.26 -2.99 -2.93"]}}, "states_in_HSE06+D3(BJ)": {"flat": {"moment_of_the_cell_muB": 0.0, "highest_filled_and_lowest_empty_level_on_the_mesh_from_the_vacuum_eV": [-4.54, -3.53]}, "heaped": {"moment_of_the_cell_muB": 0.0, "highest_filled_and_lowest_empty_level_on_the_mesh_from_the_vacuum_eV": [-4.63, -3.68]}, "clean slab": {"band_edges_from_the_vacuum_on_a_2x2_mesh_through_Gamma_eV": [-5.52, -4.79]}, "D3's_part_of_heaped_less_flat_which_can_jump_with_coordination_eV": -0.1}, "lone_adatom": {"binding_against_the_free_atom_eV": {"r²SCAN+rVV10": 1.51, "PBEsol": 1.39, "rev-vdW-DF2": 1.07, "HSE06+D3(BJ)": 1.31}, "in_r²SCAN+rVV10": {"each_atom's_nearest_in_the_slab_ang": ["Si 2.38, Si 2.44"], "heights_over_the_clean_slab's_highest_atom_but_H_ang": [1.2], "largest_move_of_a_slab_atom_but_H_ang": 0.47, "bader_charge_e": 0.23, "atoms'_Hirshfeld_moments_muB": [0.0], "moment_of_the_cell_muB": 0.0, "highest_filled_and_lowest_empty_level_on_the_mesh_from_the_vacuum_eV": [-4.99, -4.51]}}, "free_atom's_unpaired_electrons": {"r²SCAN+rVV10": 0.0, "PBEsol": 0.0, "rev-vdW-DF2": 0.0, "HSE06+D3(BJ)": 0.0}, "bulk_metal_cohesive_energy_eV": {"r²SCAN+rVV10": 1.69, "PBEsol": 1.58, "rev-vdW-DF2": 1.1}, "clean_slab_in_r²SCAN+rVV10": {"band_edges_from_the_vacuum_on_a_2x2_mesh_through_Gamma_eV": [-5.36, -4.98]}, "other_runs": "Those of the lone adatom, the clean slab and the other references are in this pair's record of two atoms, and each smaller cluster's in its own.", "notes_on_the_results": {"doubts": ["The program questioned the state or energy of the lone adatom in HSE06+D3(BJ) (dispersion_reference_change) and the clean slab in HSE06+D3(BJ) (dispersion_reference_change)."]}, "run_times": ["relaxations with a learned potential, and not DFT, 5 runs (78 atoms): 1 to 27 s each on one shared H100.", "search for a cluster's structures on the learned potential PET-MAD-S v1.6.0 (78 atoms): 460 s on 8 vCPUs (AMD EPYC).", "search for a cluster's structures on the learned potential PET-OMat-S v1.0.0 (78 atoms): 329 s on 8 vCPUs (Intel Xeon).", "r²SCAN+rVV10 points of a first look at a cluster, in the DFT code, 10 runs (78 atoms): 10 to 14 s each on one H100.", "r²SCAN+rVV10 points of a first look at a cluster (first steps chosen on PET-OMat-S v1.0.0, corrected to them), in the DFT code, 5 runs (78 atoms): 16 to 18 s each on one H100.", "r²SCAN+rVV10 points of a first look at a cluster (first steps chosen on PET-MAD-S v1.6.0, corrected to them), in the DFT code, 6 runs (78 atoms): 17 to 21 s each on one H100.", "r²SCAN+rVV10 points that relax a cluster (first steps chosen on PET-OMat-S v1.0.0, corrected to them), in the DFT code, 2 runs (78 atoms): 15 to 21 s each on one H100.", "r²SCAN+rVV10 points that relax a cluster, in the DFT code, 2 runs (78 atoms): 9 to 12 s each on one H100.", "r²SCAN+rVV10 points that relax a cluster (first steps chosen on PET-MAD-S v1.6.0, corrected to them), in the DFT code, 2 runs (78 atoms): 19 to 20 s each on one H100.", "r²SCAN+rVV10 points that relax a cluster, with the search for lower states, in the DFT code, 2 runs (78 atoms): 15 to 16 s each on one H100.", "r²SCAN+rVV10 points that relax a cluster, with the search for lower states (first steps chosen on PET-MAD-S v1.6.0, corrected to them), in the DFT code (78 atoms): 33 s on one H100.", "PBEsol points that relax a cluster, with the search for lower states, in the DFT code (78 atoms): 14 s on one H100.", "rev-vdW-DF2 points that relax a cluster, with the search for lower states, in the DFT code (78 atoms): 23 s on one H100.", "HSE06+D3(BJ) single point of a cluster on its slab, with the search for lower states, in the DFT code, 2 runs (78 atoms): 28 to 30 s each on one H100.", "r²SCAN+rVV10 single points of a cluster lifted off its slab, with the search for lower states, in the DFT code, 2 runs (6 atoms): 10 to 12 s each on one H100.", "PBEsol points that relax a cluster, with the search for lower states (first steps chosen on PET-MAD-S v1.6.0, corrected to them), in the DFT code (78 atoms): 28 s on one H100.", "rev-vdW-DF2 points that relax a cluster, with the search for lower states (first steps chosen on PET-MAD-S v1.6.0, corrected to them), in the DFT code (78 atoms): 43 s on one H100."]}